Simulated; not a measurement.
{"material": "amorphous Ge₂₁Sb₁₇Se₆₂", "family": "chalcogenide glasses", "design": {"Ge": 21, "As": 0, "Sb": 17, "Si": 0, "Ga": 0, "chalcogens": {"Se": 100}}, "nominal_atomic_percent": {"Ge": 21, "Sb": 17, "Se": 62.0}, "method": "One small cell of this glass, which a learned potential quenched from the melt. r²SCAN-D3 in the DFT code relaxed the atoms without spin, in a cell whose volume the potential had set, and HSE06 was run on the result. A gap lies between a cell's highest filled and lowest empty levels at Γ. The gap without tail states leaves about four orbitals per hundred atoms out of each band. The formation energy is from the elements' crystals, with no correction. The quench is many orders of magnitude faster than any real melt's, and the glass has no hydrogen or pores, so a deposited film may be denser or lighter. This composition may crystallise or unmix when it is really melted. In tests r²SCAN-D3 lowered the potential's resting cells by 20 to 75 meV/atom, so the potential's structures are approximate.", "check_against_measurements": "None of these values has been checked against measurements.", "atoms_in_the_cell": {"Ge": 17, "Sb": 14, "Se": 50}, "shows_crystalline_order": false, "formation_energy_ev_per_atom": -0.186, "r2scan_gap_ev": 0.096, "r2scan_gap_without_tail_states_ev": 1.557, "hse06_gap_ev": 0.153, "hse06_gap_without_tail_states_ev": 1.982, "relaxation": {"converged": true, "steps": 10, "energy_change_ev": -1.178, "largest_force_left_ev_per_angstrom": 0.043}, "structure_from_the_learned_potential": {"cubic_cell_side_angstrom": 13.616, "positions_angstrom": {"Ge": [[7.626, 8.87, 11.407], [0.557, 3.562, 9.063], [11.586, 12.92, 13.381], [3.015, 8.309, 6.646], [11.372, 3.493, 10.424], [5.763, 2.85, 9.375], [5.802, 9.271, 1.064], [10.064, 7.24, 10.212], [4.579, 1.471, 1.821], [5.892, 10.666, 11.149], [3.513, 6.63, 13.407], [8.94, 7.151, 4.837], [3.07, 4.824, 7.808], [12.575, 0.501, 5.321], [4.507, 2.928, 12.695], [1.853, 9.948, 12.334], [11.465, 6.3, 3.226]], "Sb": [[3.656, 10.446, 9.358], [7.676, 2.125, 4.356], [5.726, 12.178, 4.098], [9.735, 1.261, 7.511], [0.818, 5.056, 2.151], [6.501, 5.061, 2.51], [9.507, 1.457, 10.456], [12.798, 8.628, 0.237], [10.781, 9.719, 7.443], [11.359, 1.743, 2.321], [0.584, 13.416, 10.189], [0.906, 10.979, 6.517], [12.962, 11.716, 2.783], [6.362, 12.615, 8.039]], "Se": [[13.401, 0.216, 1.115], [6.135, 1.539, 7.435], [7.692, 3.323, 10.7], [0.014, 2.435, 11.125], [2.083, 2.641, 7.503], [1.33, 8.838, 8.273], [6.775, 9.963, 3.135], [7.031, 12.712, 10.543], [11.469, 7.364, 8.326], [1.662, 5.587, 9.579], [11.029, 5.574, 11.656], [10.901, 13.076, 3.879], [3.026, 12.406, 7.745], [13.41, 9.23, 11.396], [12.095, 0.073, 7.6], [12.019, 3.979, 8.156], [4.151, 7.65, 1.844], [12.547, 2.728, 4.67], [2.528, 9.781, 4.855], [1.35, 9.881, 1.05], [1.223, 5.966, 13.351], [1.035, 13.163, 4.696], [9.956, 9.42, 11.22], [3.834, 12.923, 2.457], [6.22, 1.623, 0.114], [12.313, 9.714, 5.356], [5.17, 11.174, 13.404], [7.717, 7.018, 9.881], [0.027, 7.227, 3.379], [5.046, 8.924, 7.71], [6.808, 6.086, 4.871], [3.533, 8.325, 11.653], [2.775, 2.502, 0.648], [2.337, 12.267, 11.846], [11.899, 4.698, 1.496], [3.911, 1.983, 10.598], [11.837, 12.639, 11.02], [7.586, 13.564, 2.958], [8.556, 9.032, 6.247], [5.163, 5.196, 12.416], [2.867, 6.087, 5.794], [9.714, 7.785, 2.666], [5.346, 4.996, 8.421], [7.449, 7.938, 13.607], [10.689, 5.608, 5.352], [9.785, 0.724, 0.212], [8.765, 12.522, 7.007], [5.163, 2.914, 3.724], [8.698, 3.622, 2.507], [11.138, 10.758, 0.831]]}}, "structure_relaxed_by_dft": {"cubic_cell_side_angstrom": 13.616, "positions_angstrom": {"Ge": [[7.603, 8.832, 11.364], [0.454, 3.723, 9.091], [11.616, 13.021, 13.294], [2.937, 8.342, 6.645], [11.251, 3.499, 10.418], [5.666, 2.755, 9.364], [5.872, 9.238, 0.975], [10.018, 7.25, 10.099], [4.717, 1.391, 1.764], [5.884, 10.659, 11.048], [3.537, 6.593, 13.496], [8.885, 7.184, 4.832], [3.021, 4.859, 7.787], [12.725, 0.748, 5.359], [4.468, 2.905, 12.705], [1.72, 9.754, 12.446], [11.431, 6.277, 3.281]], "Sb": [[3.565, 10.246, 9.481], [7.853, 1.916, 4.176], [6.0, 12.102, 4.054], [9.81, 1.354, 7.488], [0.873, 5.091, 2.385], [6.62, 5.102, 2.545], [9.497, 1.37, 10.444], [12.416, 8.828, 0.199], [10.705, 9.839, 7.419], [11.455, 1.919, 2.301], [0.898, 12.964, 10.087], [0.841, 11.016, 6.661], [13.058, 11.879, 2.877], [6.398, 12.511, 7.961]], "Se": [[13.506, 0.171, 1.012], [5.981, 1.436, 7.435], [7.642, 3.291, 10.563], [13.441, 2.678, 11.118], [1.933, 2.751, 7.487], [1.161, 8.768, 8.136], [6.738, 9.799, 3.125], [7.153, 12.641, 10.44], [11.433, 7.444, 8.234], [1.698, 5.671, 9.579], [10.761, 5.559, 11.628], [11.046, 13.27, 3.96], [3.216, 12.437, 8.228], [13.304, 9.074, 11.417], [12.201, 0.273, 7.61], [11.914, 4.078, 8.182], [4.201, 7.701, 1.884], [12.645, 2.949, 4.651], [2.532, 9.948, 4.936], [1.131, 9.544, 1.136], [1.341, 5.76, 13.523], [1.089, 13.318, 4.648], [9.963, 9.344, 11.269], [3.955, 12.948, 2.636], [6.233, 1.562, 13.602], [12.32, 9.864, 5.375], [5.414, 11.196, 13.369], [7.67, 7.102, 9.726], [13.563, 7.236, 3.58], [4.967, 8.772, 7.804], [6.728, 6.138, 4.899], [3.449, 8.161, 11.728], [2.832, 2.435, 0.765], [2.26, 12.059, 12.055], [12.042, 4.75, 1.491], [3.758, 2.035, 10.629], [11.927, 12.626, 11.028], [7.703, 13.458, 2.656], [8.524, 9.111, 6.17], [5.288, 5.14, 12.71], [2.852, 6.134, 5.764], [9.668, 7.705, 2.612], [5.321, 4.861, 8.306], [7.345, 7.766, 13.505], [10.529, 5.542, 5.329], [9.95, 0.978, 0.123], [8.736, 12.697, 6.766], [5.344, 2.909, 3.646], [8.794, 3.463, 2.341], [10.993, 11.01, 0.921]]}}, "run_times": ["a learned potential's quench at 0.5 K/ps in LAMMPS, 4 melts to a run, 4 runs (400 atoms): 5,108 to 6,836 s each on 4 vCPUs (AMD EPYC).", "a learned potential's quench of 6 small cells in LAMMPS (81 atoms): 241 s on 4 vCPUs (AMD EPYC).", "r²SCAN-D3 relaxation, 6 runs (81 to 82 atoms): 134 to 763 s each on 16 vCPUs (AMD EPYC, Intel Xeon).", "r²SCAN-D3 single point, 6 runs (81 to 82 atoms): 11 to 64 s each on 16 vCPUs (AMD EPYC, Intel Xeon).", "HSE06 single point, 6 runs (81 to 82 atoms): 29 to 91 s each on 16 vCPUs (AMD EPYC, Intel Xeon)."]}